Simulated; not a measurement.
{"formula": "Ba4TeAt4", "space_group": "C2/m", "property": "orbital make-up of the electronic states", "method": {"name": "r²SCAN+rVV10, with Löwdin's projections of the states", "program": "our DFT code", "known_error": "In our tests on 61 crystals, our DFT code and VASP agreed within 0.05 eV on a centre and 1 point on a share nine times in ten, but another choice of orbitals often changes a share by 10 to 60% of itself, and typically moves a centre by 0.1 eV, or by 0.3 for an early metal's d and 0.7 for a metal's p."}, "notes": ["Our DFT code projects the states on free atoms' orbitals, made orthogonal by Löwdin's method, and our own script averages over energy, so counts and shares are approximate.", "A shell's centre is the mean energy of the middle 80% of its filled states, over all its element's atoms, and its marks are the means around their 10% and 90% points. Its count includes its share of the bonds, so a formally empty shell has one too.", "Energies are from the Fermi level, and states are counted down to −17 eV. A shell may have gaps between its marks, so its centre is a mean and needn't be a level. Weight in a distant band can pull a mark far out, and the centre too.", "Densities of states are of both spins, and are converged to about 5%, except beside narrow peaks and in dips. Those at the Fermi level are averaged over about 0.1 eV, so beside a steep edge they take in its tail.", "The rest of the states lies in shells that aren't named, such as most elements' outer s, or in no orbital, as between the atoms. Most metals' empty p shells aren't projected on, so their neighbours' counts and shares take in part of that weight.", "The empty d shell of Ba is projected on for the shares, and not for the counts.", "The d shell of Ba is wide enough to take in part of the neighbours' states, so its weight at the Fermi level can be too high.", "These states are calculated without spin–orbit coupling, which would split At 6p, Ba 5p and Te 5p.", "The remaining notes are on the crystal's structure and ground state.", "Nearly all the compounds of At from which the hull is built are copies of like elements' compounds, so a missing competing phase is likelier than usual.", "Spin–orbit coupling, left out unless a result names it, is strong in At. In our r²SCAN tests it raised four astatides' formation energies by 0.2 eV per At atom, lowered KAtF₄'s by as much, and narrowed the astatides' gaps by up to 0.9 eV."], "values": {"filled_shells": {"Ba 5p": {"electrons_per_atom": 5.9, "centre_eV": -15.21, "lower_mark_eV": -15.4, "upper_mark_eV": -15.0}, "Te 5s": {"electrons_per_atom": 1.8, "centre_eV": -11.93, "lower_mark_eV": -13.5, "upper_mark_eV": -11.9}, "Te 5p": {"electrons_per_atom": 5.4, "centre_eV": -3.67, "lower_mark_eV": -4.4, "upper_mark_eV": -3.5}, "At 6p": {"electrons_per_atom": 5.7, "centre_eV": -4.73, "lower_mark_eV": -5.4, "upper_mark_eV": -4.1}}, "states_at_the_fermi_level_per_eV_per_atom": 0.48, "mean_states_per_eV_per_atom_in_ranges_from_the_fermi_level": {"−1.5 to 0 eV": 0.15, "−0.3 to 0 eV": 0.43, "0 to 0.3 eV": 0.52, "0 to 1.5 eV": 0.81}, "shares_at_the_fermi_level_percent": {"Ba 5d": 87, "At 6p": 4, "Te 5p": 1, "the rest": 8}, "states_at_the_fermi_level_per_eV_per_atom_of_its_element": {"Ba 5d": 0.94, "Te 5s": 0.006, "Te 5p": 0.032, "At 6p": 0.044}}, "structure": {"cell": {"a": 16.052, "b": 4.975, "c": 12.116, "beta": 119.52}, "sites": [["Ba", "4i", 0.1895, 0, 0.2946], ["Ba", "4i", 0.3976, 0, 0.084], ["Te", "2a", 0, 0, 0], ["At", "4i", 0.1837, 0, 0.7742], ["At", "4i", 0.4093, 0, 0.5921]], "relaxed_in": "r²SCAN+rVV10", "starting_structure": "a guess, made by putting other elements into another crystal's structure, with its cell estimated from like compounds, by learned potentials and a fit to DFT's volumes"}, "ground_state": {"method": "r²SCAN+rVV10", "program": "our DFT code", "energy_above_hull_meV_per_atom": 21, "magnetic_order": "none"}, "notes_on_the_results": {"notes": ["Within 1.5 eV of the Fermi level the density of states, per eV and atom and averaged over about 0.1 eV, is highest (1.13) at +1.35 eV. Unaveraged, it is under 0.002, as in a gap or a very light band, from about −3.38 to −0.78 eV."]}, "run_times": {"this_property": ["Our DFT code, r²SCAN+rVV10 single point with density of states, 2 runs (9 atoms, 8×8×8 k-mesh, 14×14×14 k-mesh for the density of states): 4.4 to 5.5 min each on 16 vCPUs (Intel Xeon).", "Of these, the runs added for the analysis of the shells (methods run: r²SCAN+rVV10) used 71 vCPU-minutes.", "Of these, the runs added for the analysis of the Fermi level (methods run: r²SCAN+rVV10) used 89 vCPU-minutes.", "A calculation may also rest on runs that weren't added for it."]}}